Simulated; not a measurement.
{"formula": "FrPaO3", "space_group": "Pm-3m", "property": "Bader charges", "method": {"name": "r²SCAN, with Bader's analysis of the density", "program": "our DFT code", "known_error": "In our tests on over 100 crystals, our DFT code's and VASP's mean charges of an element differed by 0.01 e in the median, and by about 0.3 e at most, in perchlorates, where our DFT code's match a calculation with all the electrons."}, "notes": ["A Bader charge is not an oxidation state: in a salt it's usually smaller, and in an alloy it also counts how the atoms share the space.", "Our own script averages the atoms' charges, and gives any maximum of the density on a bond between two like atoms of a non-metal or metalloid to those atoms.", "The values leave out spin–orbit coupling.", "The remaining notes are on the crystal's structure and ground state.", "Nearly all the compounds of Fr from which the hull is built are copies of like elements' compounds, so a missing competing phase is likelier than usual.", "Few compounds of Pa have been made, so a missing competing phase is likelier than usual.", "Where empty 5f levels set the gap, that in r²SCAN can be far narrower than a hybrid functional's, and we haven't tested it against measurement.", "With spin–orbit coupling a gap in r²SCAN is usually too narrow, so it needn't be nearer the real one than the gap without."], "structure": {"cell": {"a": 4.459}, "sites": [["Fr", "1a", 0, 0, 0], ["Pa", "1b", 0.5, 0.5, 0.5], ["O", "3c", 0, 0.5, 0.5]], "relaxed_in": "r²SCAN", "starting_structure": "a guess, made by putting other elements into another crystal's structure, with its cell estimated from like compounds, by learned potentials and a fit to DFT's volumes"}, "values": {"mean_charges_e": {"Fr": 0.84, "Pa": 2.94, "O": -1.26}, "mean_basin_volumes_Å3": {"Fr": 30.2, "Pa": 15.9, "O": 14.2}}, "ground_state": {"method": "r²SCAN", "program": "our DFT code", "energy_above_hull_meV_per_atom": 0, "magnetic_order": "none"}, "run_times": {"this_property": ["Our DFT code, r²SCAN single point with Bader charges (5 atoms, 500 k-points): 12 s on 4 vCPUs (Intel Xeon)."]}}